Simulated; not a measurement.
{"reaction": "Ta(CH3O)Cl4 + CH3OH → Ta(CH3O)2Cl3 + HCl", "what": "Protolysis in the gas: the CH3O of CH3OH takes the place of Cl on Ta, and that leaves with its H.", "about": "One reaction of two uncharged molecules in the gas. The first is a precursor for atomic layer or chemical vapour deposition, a fragment of one or the product of its earlier exchanges, and the other a co-reactant, etchant, by-product or radical that it may meet. Such reactions run where doses overlap, and are only analogues of those on a surface. The reaction was listed by rule, so the same pair may react faster in another way, and its molecules may never have been made. Each is taken as a monomer, though some, such as BH3 and many of Al's, dimerise. Formulas show which atoms are joined, and no multiple bonds.", "method": {"program": "PySCF 2.15.1, in Gaussian basis sets with density fitting. Elements beyond Kr have scalar-relativistic core potentials, and lighter ones no relativity.", "search": "The learned potential OrbMol-v2 searched each molecule's shapes, conformers and spins. It sought the path from random guesses with the bonds half made, and by drawing the free molecules together, and followed each saddle down on both sides. Isomers of one complex are taken to interconvert freely.", "structures": "The lowest few forms of each molecule and the lowest path's saddles were relaxed in ωB97X-D3(BJ), in def2-TZVP with def2-SVP on C and H. So were that path's intermediates, and the reactants' complex and the deepest one where the potential binds them by over 34 kJ/mol, in one whole spin. That functional also gave the harmonic vibrations (by finite differences), the dipoles, the Mayer bond orders and the Hirshfeld charges, whose free atoms are spherical, spin-restricted Hartree–Fock ones.", "energies": "Single points on those structures in def2-TZVPD, with no counterpoise correction. ωB97M-V is the main method, and each molecule has the spin that is lowest in it. Open shells are unrestricted, and so is a singlet saddle, pair's complex or molecule with a partly filled d shell, where ωB97X-D3(BJ) finds that lower. Those states were tested for stability only in that functional, from which the others start. The d⁰ molecules of Cr, Ru and Os were tested too, unless a doubt says otherwise, but are taken as open shells only where all four functionals prefer that by 8 kJ/mol or more, since exact exchange favours it. Other singlet molecules are restricted and untested. r²SCAN has no exact exchange, and usually puts barriers too low. Spin–orbit coupling is left out, but for the levels of free O, OH and halogen atoms, which are from separate first-order PBE0 runs in our DFT code.", "CCSD(T)": "On restricted Hartree–Fock orbitals with a frozen core, in def2-TZVPP, plus MP2's change on going to def2-QZVPP. It isn't extrapolated to a complete basis. Transition metals' outer s and p shells, and the d shells of Ga to Br and In to I, are correlated in these valence bases with no counterpoise correction, which overbinds their saddles and complexes (by up to 26 kJ/mol, or 39%, in a few tests in MP2).", "thermal_terms": "Ideal gases at 1 bar, of rigid rotors with unscaled harmonic vibrations, each in one conformer. The entropy of modes under about 100 cm⁻¹ is damped by Grimme's formula. All the methods share these terms.", "rates": "Transition-state theory from the free reactants over each saddle, with Eckart's tunnelling. That is in series with their meeting, as hard spheres 5 Å across, and with the products' parting, by detailed balance with such a meeting (or for a single product, with its falling apart at kT/h). They're forward rates, in the limit of high pressure, with any complex in a steady state. An error of 10 kJ/mol changes one eightfold at 300 °C. The shared entropies' error can be tenfold too, and isn't in the spread."}, "known_errors": ["Against measurements on small molecules, ωB97M-V missed three of our five marks. Its reaction enthalpies are off by 7 kJ/mol on average (8%) in 27 cases with no transition metal, which passed, and by 20 (24%) in 14 with one, which missed. Its 16 rates of abstraction are off threefold on average, which passed. Its 12 other rates are off twentyfold, and their changes between like cases by 106%, which missed. The worst are its only two of transition metals: Ti(NMe2)4 with NH3 is ten million times too slow, for no known reason, and Fe(CO)4 with H2, which changes spin, 20,000 times too fast. Its 20 activation energies are off by 7 kJ/mol (42%), which missed. In that order CCSD(T), which lacks that Ti case, is off by 6%, 16%, elevenfold, eightfold and 21%. Four more cases have no calculated rate. Nearly all the rates are of silanes and germanes, and none is of Mo, W, Ru, Rh or Ir, nor of an exchange between centres, a silylation, an addition to an oxo or a transfer of O.", "In 47 random cases with a rate, most of them small, a separate search from other random starts gave one over ten times higher in 1 (2%), by 300,000 times, and over ten times lower in 2.", "DFT refines only the potential's lowest saddle for a stage, unless that fails. "], "molecules": {"Ta(CH3O)Cl4": {"spin": "singlet", "reacting_bonds": ["Ta–Cl 2.28 Å, order 1.17"], "charges_e": ["Ta +0.65"], "dipole_D": 4.21, "symmetry_number": 1}, "CH3OH": {"spin": "singlet", "reacting_bonds": ["H–O 0.96 Å, order 0.98"], "dipole_D": 1.78, "symmetry_number": 1}, "Ta(CH3O)2Cl3": {"spin": "singlet", "reacting_bonds": ["Ta–O 1.87 Å, order 1.21"], "charges_e": ["Ta +0.69"], "dipole_D": 1.1, "symmetry_number": 2}, "HCl": {"spin": "singlet", "reacting_bonds": ["H–Cl 1.28 Å, order 0.99"], "dipole_D": 1.26, "symmetry_number": 1}}, "reaction_enthalpy_at_298_K_kJ_mol": {"ωB97M-V": -28.1, "PW6B95-D3(BJ)": -24.6, "PBE0-D3(BJ)": -22.2, "r²SCAN-D4": -27.1, "CCSD(T)": -30.3, "range": "8.1 kJ/mol, 31% of their mean size", "signs": "agree"}, "of_which_zero_point_kJ_mol": -9.2, "reaction_entropy_at_298_K_J_mol_K": -27.6, "ωB97M-V_reaction_free_energy_at_1_bar_kJ_mol": {"100 °C": -17.6, "200 °C": -14.6, "300 °C": -11.6, "400 °C": -8.7}, "paths": [{"whole_spin": "singlet", "tries": 176, "path": "The lowest found. A lower one may exist.", "stages": [{"saddle_between": "the reactants' complex and the products' complex, by descents on the potential, whose saddle is like this one", "imaginary_mode_cm-1": "387i", "enthalpy_over_the_free_reactants_at_298_K_kJ_mol": {"ωB97M-V": -15.8, "PW6B95-D3(BJ)": -9.2, "PBE0-D3(BJ)": -13.0, "r²SCAN-D4": -22.2, "CCSD(T)": -17.9, "range": "13.0 kJ/mol, 83% of their mean size", "signs": "agree"}, "of_which_zero_point_kJ_mol": -7.2, "entropy_at_298_K_J_mol_K": -171.7, "parting": ["Ta–Cl 2.76 Å, order 0.40", "H–O 1.49 Å, order 0.18"], "forming": ["Ta–O 1.98 Å, order 0.85", "H–Cl 1.39 Å, order 0.74"], "charge_on_the_first_reactants_atoms_e": -0.02, "structure_Å": "Ta 0.00 0.00 0.00; C -0.19 0.84 -3.01; H 0.64 0.80 -3.74; H -0.96 0.10 -3.27; H -0.63 1.85 -3.02; O 0.31 0.56 -1.73; Cl -2.08 1.82 0.00; Cl 1.56 -1.60 0.39; Cl -1.60 -1.49 -0.91; Cl 1.20 1.75 0.95; C -1.72 -1.19 2.33; H -1.01 -2.02 2.46; H -2.58 -1.56 1.74; H -2.07 -0.84 3.31; O -1.09 -0.11 1.65; H -1.92 0.99 1.10"}], "lowest_complexes_found": [{"what": "the reactants' complex", "enthalpy_over_the_free_reactants_at_298_K_kJ_mol": {"ωB97M-V": -97.0, "PW6B95-D3(BJ)": -88.5, "PBE0-D3(BJ)": -86.8, "r²SCAN-D4": -89.1, "range": "10.2 kJ/mol, 11% of their mean size", "signs": "agree"}, "entropy_at_298_K_J_mol_K": -159.8, "parting": ["Ta–Cl 2.37 Å, order 0.97", "H–O 0.97 Å, order 0.92"], "forming": ["Ta–O 2.25 Å, order 0.39", "H–Cl 2.46 Å, order 0.03"], "charge_on_the_first_reactants_atoms_e": -0.22}]}], "rates": {"°C": [100, 200, 300, 400], "log10_rate_constant_cm3_per_molecule_and_s": {"ωB97M-V": [-13.2, -13.5, -13.7, -13.7], "PW6B95-D3(BJ)": [-14.1, -14.2, -14.3, -14.3], "PBE0-D3(BJ)": [-13.6, -13.8, -13.9, -14.0], "r²SCAN-D4": [-12.3, -12.8, -13.1, -13.2], "CCSD(T)": [-12.9, -13.3, -13.5, -13.6], "range": [1.8, 1.4, 1.2, 1.1]}, "ωB97M-V_log10_chance_per_collision": [-3.8, -4.2, -4.4, -4.5], "ωB97M-V_limited_at_300_°C_by": "a saddle", "ωB97M-V_tunnelling_factor_at_the_highest_saddle": [1.0, 1.0, 1.0, 1.0]}, "doubts": ["Some of these results are doubtful; see the notes after them."], "notes_on_the_results": {"doubts": ["Its highest saddle lies below the free reactants in electronic energy, where transition-state theory overstates the rate. No barrier was sought on the way into the complex before it."]}, "run_times": ["search over shapes, conformers and spins, with the learned potential OrbMol-v2, 4 runs (2 to 14 atoms): 10 to 54 s each on 4 vCPUs (AMD EPYC).", "ωB97X-D3(BJ) relaxations and vibrations, and single points in four functionals, in PySCF, 2 runs (10 to 14 atoms): 1,340 to 3,004 s each on 8 vCPUs (AMD EPYC).", "ωB97X-D3(BJ) relaxations and vibrations, and single points in four functionals, in PySCF, 2 runs (2 to 6 atoms): 8 to 31 s each on 4 vCPUs (AMD EPYC).", "search for a reaction's path, with the learned potential OrbMol-v2, 2 runs (16 atoms): 491 to 542 s each on 16 vCPUs (AMD EPYC).", "ωB97X-D3(BJ) saddle search and vibrations, and single points in four functionals, in PySCF (16 atoms): 1,611 s on 16 vCPUs (AMD EPYC).", "ωB97X-D3(BJ) relaxation of a complex, its vibrations, and single points in four functionals, in PySCF (16 atoms): 1,434 s on 16 vCPUs (AMD EPYC).", "CCSD(T) in a triple-zeta basis, and MP2 in that and a quadruple-zeta one, in PySCF, 2 runs (14 to 16 atoms): 3,584 to 3,924 s each on 32 vCPUs (AMD EPYC).", "CCSD(T) in a triple-zeta basis, and MP2 in that and a quadruple-zeta one, in PySCF (10 atoms): 2,083 s on 16 vCPUs (AMD EPYC).", "CCSD(T) in a triple-zeta basis, and MP2 in that and a quadruple-zeta one, in PySCF, 2 runs (2 to 6 atoms): 4 to 21 s each on 4 vCPUs (AMD EPYC)."]}